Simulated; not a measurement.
{"formula": "AsOF3", "space_group": "P1", "property": "infrared spectrum", "method": {"name": "r²SCAN+rVV10, from the harmonic vibrations at Γ and the Born charges, with the response to a field in r²SCAN", "program": "dft", "known_error": "In our tests of r²SCAN on 200 measured infrared and Raman lines of 41 crystals, half of the frequencies were within 1.6% and nine in ten within 7%, soft ones worst, but no intensity was compared with a measurement."}, "notes": ["By symmetry, the optical modes are 27A, seen in both Raman and infrared spectra.", "Only a few kinds of bond are examined in naming a mode's motion, so it may also stretch others.", "The lines are at their harmonic, transverse frequencies. Stability away from Γ wasn't calculated. Intensities are areas, averaged over directions and for a mole of the formula as it's written. A relative one has the largest as 100. Only the main shares of the kinetic energy are given.", "The remaining notes are on the crystal's structure and ground state.", "The gap of a halide in r²SCAN+rVV10 is typically 25 to 35% too narrow, by our tests."], "caution": "The crystal's structure or ground state is in some doubt; see the notes after the results.", "structure": {"cell": {"a": 5.243, "b": 5.217, "c": 5.27, "alpha": 87.98, "beta": 89.53, "gamma": 118.24}, "sites": [["As", "1a", 0, 0, 0], ["As", "1a", 0.4631, 0.8789, 0.6945], ["O", "1a", 0.1859, 0.7917, 0.8968], ["O", "1a", 0.6999, 0.7674, 0.7862], ["F", "1a", -0.1579, 0.7373, 0.237], ["F", "1a", 0.2812, 0.2141, 0.1847], ["F", "1a", 0.6341, 0.2287, 0.5958], ["F", "1a", 0.3281, 0.7146, 0.4262], ["F", "1a", 0.7966, 0.168, 0.0846], ["F", "1a", 1.1552, 0.2447, 0.7416]], "relaxed_in": "r²SCAN+rVV10", "starting_structure": "a guess, made by putting other elements into another crystal's structure, and relaxing or resizing it with learned potentials"}, "values": {"infrared_active_lines": 27, "strongest_line_cm-1": 841, "its_intensity_km_per_mol": 341, "total_intensity_km_per_mol": 1419, "highest_polar_longitudinal_frequency_cm-1": 942, "lines": [{"frequency_cm-1": 50, "symmetry": "A", "relative_intensity": 0, "raman_active": true, "kinetic_energy": "F 75%"}, {"frequency_cm-1": 80, "symmetry": "A", "relative_intensity": 1, "raman_active": true, "kinetic_energy": "F 73%, O 18%"}, {"frequency_cm-1": 111, "symmetry": "A", "relative_intensity": 1, "raman_active": true, "kinetic_energy": "F 66%, As 30%"}, {"frequency_cm-1": 133, "symmetry": "A", "relative_intensity": 0, "raman_active": true, "kinetic_energy": "F 85%"}, {"frequency_cm-1": 177, "symmetry": "A", "relative_intensity": 5, "raman_active": true, "kinetic_energy": "F 65%, As 19%, O 16%"}, {"frequency_cm-1": 184, "symmetry": "A", "relative_intensity": 3, "raman_active": true, "kinetic_energy": "F 76%, As 18%"}, {"frequency_cm-1": 195, "symmetry": "A", "relative_intensity": 1, "raman_active": true, "kinetic_energy": "F 79%, As 18%"}, {"frequency_cm-1": 231, "symmetry": "A", "relative_intensity": 1, "raman_active": true, "kinetic_energy": "F 75%, As 23%"}, {"frequency_cm-1": 248, "symmetry": "A", "relative_intensity": 3, "raman_active": true, "kinetic_energy": "F 75%, O 20%"}, {"frequency_cm-1": 252, "symmetry": "A", "relative_intensity": 16, "raman_active": true, "kinetic_energy": "F 74%, As 18%"}, {"frequency_cm-1": 285, "symmetry": "A", "relative_intensity": 25, "raman_active": true, "kinetic_energy": "F 61%, O 27%"}, {"frequency_cm-1": 290, "symmetry": "A", "relative_intensity": 9, "raman_active": true, "kinetic_energy": "F 68%, As 22%"}, {"frequency_cm-1": 332, "symmetry": "A", "relative_intensity": 26, "raman_active": true, "kinetic_energy": "F 62%, O 25%"}, {"frequency_cm-1": 364, "symmetry": "A", "relative_intensity": 15, "raman_active": true, "kinetic_energy": "F 77%, As 23%"}, {"frequency_cm-1": 371, "symmetry": "A", "relative_intensity": 15, "raman_active": true, "kinetic_energy": "F 53%, As 32%"}, {"frequency_cm-1": 372, "symmetry": "A", "relative_intensity": 3, "raman_active": true, "kinetic_energy": "F 60%, As 23%, O 17%"}, {"frequency_cm-1": 389, "symmetry": "A", "relative_intensity": 3, "raman_active": true, "kinetic_energy": "F 51%, O 33%, As 16%"}, {"frequency_cm-1": 486, "symmetry": "A", "relative_intensity": 9, "raman_active": true, "kinetic_energy": "O 82%"}, {"frequency_cm-1": 534, "symmetry": "A", "relative_intensity": 13, "raman_active": true, "kinetic_energy": "O 76%, F 18%"}, {"frequency_cm-1": 618, "symmetry": "A", "relative_intensity": 3, "raman_active": true, "kinetic_energy": "F 84%", "motion": "stretches As–F"}, {"frequency_cm-1": 662, "symmetry": "A", "relative_intensity": 25, "raman_active": true, "kinetic_energy": "F 81%, As 17%", "motion": "stretches As–F"}, {"frequency_cm-1": 711, "symmetry": "A", "relative_intensity": 29, "raman_active": true, "kinetic_energy": "F 82%, As 18%", "motion": "stretches As–F"}, {"frequency_cm-1": 729, "symmetry": "A", "relative_intensity": 40, "raman_active": true, "kinetic_energy": "F 72%, As 28%", "motion": "stretches As–F"}, {"frequency_cm-1": 776, "symmetry": "A", "relative_intensity": 19, "raman_active": true, "kinetic_energy": "F 79%, As 16%", "motion": "stretches As–F"}, {"frequency_cm-1": 796, "symmetry": "A", "relative_intensity": 18, "raman_active": true, "kinetic_energy": "F 77%, As 21%", "motion": "stretches As–F"}, {"frequency_cm-1": 841, "symmetry": "A", "relative_intensity": 100, "raman_active": true, "kinetic_energy": "O 78%, As 20%", "motion": "stretches As–O"}, {"frequency_cm-1": 905, "symmetry": "A", "relative_intensity": 32, "raman_active": true, "kinetic_energy": "O 88%", "motion": "stretches As–O"}]}, "ground_state": {"method": "r²SCAN+rVV10", "program": "dft", "energy_above_hull_meV_per_atom": 6, "magnetic_order": "none"}, "notes_on_the_results": {"notes": ["The Born charges, as means over directions and each element's atoms, are 3.80 for As, −1.40 for O and −0.80 for F. A line's dipole needn't follow from the mean Born charges, since their principal values run from 2.91 to 5.14 for As, from −2.84 to −0.73 for O and from −1.20 to −0.45 for F.", "The remaining notes are on the crystal's structure and ground state.", "The crystal's relaxation moved far from the starting structure.", "The crystal lies 6 meV per atom above another structure of this formula, one from our own calculations in space group P-1, made of separate As₄O₄F₁₂ molecules."]}, "run_times": {"this_property": ["r²SCAN+rVV10 finite-difference Γ-point phonons with their ground state (10 atoms, 90 k-points): 97 s on 16 vCPUs (AMD EPYC).", "r²SCAN DFPT permittivity and Born charges with their ground state (10 atoms, 90 k-points, further k-points of its own for the field's response): 23 s on 16 vCPUs (AMD EPYC).", "Together these used 32 vCPU-minutes."]}}